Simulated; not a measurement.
{"series": "Slip in wurtzite ZnO", "what_changes": "the fault or slip", "about": "These values are gathered from the members' own records, and the series may have further members that aren't given here. A pair of members is compared in the methods that have both. The methods disagree on it if two put it in opposite orders, each by more than any stated margin, and it's otherwise too close to tell if one is within that margin. Signs are counted likewise. A percentage is null where the mean size is within the margin. Agreement between methods doesn't show that they're right.", "quantities": [{"quantity": "the highest energy on the straight path, in mJ/m²", "methods_and_checks": ["r²SCAN relaxed a member in the DFT code, with plane waves and PAW, and any other functional is a single point on that structure, scaled to its own volume but for HSE06 and TASK. The energy of slip hasn't been checked against measurements."], "members": [{"member": "slip by 1/3[-1 -1 2 3] on (1 1 -2 2)", "r2SCAN": 1680.0, "HSE06": 1666.0, "PBEsol": 1601.0, "LDA": 1776.0}, {"member": "slip by 1/3[-1 2 -1 0] on (1 0 -1 0)", "r2SCAN": 1151.0, "HSE06": 1212.0, "PBEsol": 1095.0, "LDA": 1162.0}, {"member": "slip by 1/3[-1 2 -1 0] on (1 0 -1 0), between its closer planes", "r2SCAN": 1655.0, "HSE06": 1620.0, "PBEsol": 1563.0, "LDA": 1735.0}, {"member": "slip by 1/3[1 -1 0 0] on (0 0 0 1), in the glide set", "r2SCAN": 1014.0, "HSE06": 1020.0, "PBEsol": 953.0, "LDA": 1062.0}, {"member": "slip by 1/3[2 -1 -1 0] on (0 0 0 1), in the shuffle set", "r2SCAN": 1148.0, "HSE06": 1226.0, "PBEsol": 1079.0, "LDA": 1139.0}, {"member": "slip by [0 0 0 1] on (1 0 -1 0)", "note": "A relaxation ended before it had converged. On the straight path the crystal came apart at 0.41, 0.44 and 0.50 of the vector, so the energy there is that of two constrained faces, and no barrier to slip.", "r2SCAN": 2596.0, "HSE06": 2376.0, "PBEsol": 2399.0, "LDA": 2780.0}], "agreement": {"margin": 5.0, "all methods": {"on_each_member's_sign": {"agree": 6, "disagree": 0}, "on_each_pair's_order": {"agree": 14, "disagree": 1}}, "HSE06 against r2SCAN": {"on_each_member's_sign": {"agree": 6, "disagree": 0}, "on_each_pair's_order": {"agree": 14, "disagree": 0, "too_close_to_tell": 1}, "mean_difference": -20.7, "mean_absolute_difference_as_percent_of_the_mean_size": 4.5, "mean_absolute_difference_in_changes_between_members_as_percent_of_their_mean_size": 18.0}, "PBEsol against r2SCAN": {"on_each_member's_sign": {"agree": 6, "disagree": 0}, "on_each_pair's_order": {"agree": 14, "disagree": 0, "too_close_to_tell": 1}, "mean_difference": -92.3, "mean_absolute_difference_as_percent_of_the_mean_size": 6.0, "mean_absolute_difference_in_changes_between_members_as_percent_of_their_mean_size": 8.1}, "LDA against r2SCAN": {"on_each_member's_sign": {"agree": 6, "disagree": 0}, "on_each_pair's_order": {"agree": 14, "disagree": 0, "too_close_to_tell": 1}, "mean_difference": 68.3, "mean_absolute_difference_as_percent_of_the_mean_size": 4.6, "mean_absolute_difference_in_changes_between_members_as_percent_of_their_mean_size": 12.5}}}, {"quantity": "the highest energy on the path that relaxes sideways, in mJ/m²", "methods_and_checks": ["r²SCAN relaxed a member in the DFT code, with plane waves and PAW, and any other functional is a single point on that structure, scaled to its own volume but for HSE06 and TASK. The energy of slip hasn't been checked against measurements."], "members": [{"member": "slip by 1/3[-1 2 -1 0] on (1 0 -1 0), between its closer planes", "r2SCAN": 1534.0, "HSE06": 1489.0, "PBEsol": 1444.0, "LDA": 1617.0}, {"member": "slip by 1/3[2 -1 -1 0] on (0 0 0 1), in the shuffle set", "r2SCAN": 1082.0, "HSE06": 1177.0, "PBEsol": 1013.0, "LDA": 1063.0}], "agreement": {"margin": 5.0, "all methods": {"on_each_member's_sign": {"agree": 2, "disagree": 0}, "on_each_pair's_order": {"agree": 1, "disagree": 0}}, "HSE06 against r2SCAN": {"on_each_member's_sign": {"agree": 2, "disagree": 0}, "on_each_pair's_order": {"agree": 1, "disagree": 0}, "mean_difference": 25.0, "mean_absolute_difference_as_percent_of_the_mean_size": 5.4, "mean_absolute_difference_in_changes_between_members_as_percent_of_their_mean_size": 31.0}, "PBEsol against r2SCAN": {"on_each_member's_sign": {"agree": 2, "disagree": 0}, "on_each_pair's_order": {"agree": 1, "disagree": 0}, "mean_difference": -79.5, "mean_absolute_difference_as_percent_of_the_mean_size": 6.1, "mean_absolute_difference_in_changes_between_members_as_percent_of_their_mean_size": 4.6}, "LDA against r2SCAN": {"on_each_member's_sign": {"agree": 2, "disagree": 0}, "on_each_pair's_order": {"agree": 1, "disagree": 0}, "mean_difference": 32.0, "mean_absolute_difference_as_percent_of_the_mean_size": 3.9, "mean_absolute_difference_in_changes_between_members_as_percent_of_their_mean_size": 22.6}}}]}